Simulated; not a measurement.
{"property": "cleavage with guests", "host": "Al", "host_structure": "fcc", "plane": "(1 1 1)", "guest": "Cd on Al sites", "coverage": "3.63 per nm², which is 1 in 4 of the plane's own cells", "series": ["The cleavage of fcc Al on (1 1 1), with guests on Al sites, 1 in 4 cells", "The cleavage of fcc Al on (1 1 1), with Cd on Al sites"], "definition": "The guests lie in an ordered sheet at the cut. The work of separation is the energy to part the crystal at a cut, per unit area, and so is the sum of the two new faces' energies. The rigid one moves the two sides apart with no atom relaxed, and the traction is its slope with the opening. The relaxed work's change for each guest is the guest's energy on the new face less that in the crystal, which is the segregation energy in Rice and Wang's theory of embrittlement. A negative one weakens the crystal. The number of guests is fixed, as in a fast fracture, and every cell is neutral. The relaxed work takes them from their lowest form in the crystal to their lowest on a face, and the rigid one parts the crystal as it has relaxed around them. The rigid values are those of one cut. The cut one layer further along, or one that leaves the guests on the other half, can be weaker. Other defects of the same atoms in the crystal, such as an interstitial guest beside a vacancy, weren't searched, and may be lower. The z axis is the plane's normal, so a slab's upper face is (1 1 1).", "method": "r²SCAN in VASP 6.6.1 (a patched build), on 28 sites that are 16.1 Å thick, in a cell of 5.64 × 5.64 Å at 60°, with about 12.5 Å of vacuum once they're apart. The learned potential PET-MAD ranked the plane's cuts, of which r²SCAN's lowest was taken, and searched the clean faces for a reconstruction in this cell. It then relaxed the guest from the faces' outermost Al sites, and from each sort of Al site in the crystal, in 22 relaxations. r²SCAN relaxed the lowest forms, and every value and structure here is DFT's. In the crystal the plane's lattice and the cell's lean were held, and its height relaxed on the coarser mesh, so the traction at no opening isn't quite zero. The guest was given no moment of its own in its relaxations. Proposed forms in which a layer peels off, or a whole dense plane of a clean face slides onto other sites, were left out, since in a metastable crystal they begin another phase. The slab's middle, with 4 of its atoms, was held as in the crystal. The rest was relaxed on 48 k-points, and the energy is on 121 k-points, with Methfessel–Paxton smearing of 0.4 eV and, where its faces differ, a dipole correction. A relaxation had that only if the slab has a gap and its two vacuum levels differ by over 1 eV. The closed cell has the same points in the plane, and its cut was opened by lengthening its third vector, with fewer points along that as it opens, which can move the curve's tail by up to 3% of the work. All values are from plane waves to 600 eV and the PAW datasets Al and Cd_GW. Stresses were corrected for the basis's Pulay stress. The clean cells were run without spin. PBEsol, RPBE and r²SCAN+rVV10 repeated the key energies, and the traction at r²SCAN's peak, as single points on its structures, strained to their own lattices, but for r²SCAN+rVV10, which is on r²SCAN's. The other functionals had the starting moments of r²SCAN's magnetic states, and tried no others. Bader's charges are from critic2. Neighbours are listed out to 3.44 Å, or to 1.22 times the nearest one's distance if that is more, and gaps are those on the k-mesh. There is no spin–orbit coupling, zero-point motion or temperature.", "known_errors": "On the cases calculated so far, the main method missed its check against published measurements, most of them taken from abstracts or at second hand: against solutes' measured enthalpies of segregation to elements' surfaces, the sign was right in 63 of 69. The size was off by 85% (0.33 eV) at the median of 30, and typically 1.7 times the measured one, and the order was right in 87% of the pairs whose measurements differ by over 30%. In a few tests, a finer k-mesh, a thicker slab or single points in a second code, our DFT code, moved a guest's change in the relaxed work by about 0.01 eV, or under 1% of its cell's work. A harder search of 9 random cases moved none by over 0.01 eV. Those forms are included, but a face, or a guest on a site, may have a lower one too. The changes in the rigid work and the traction depend far more on the guest's form, and on how it lies to the cut: with N in AlN, two equally low forms give the first as 0.0 and −1.0 eV. ", "change_in_the_relaxed_work_eV_per_guest": {"r2SCAN": -0.68, "PBEsol": -0.53, "RPBE": -0.71, "r2SCAN+rVV10": -0.63}, "agreement_on_that_change": "The methods agree on the sign. They span 0.18 eV, or 28% of their mean size.", "change_in_the_relaxed_work_percent": {"r2SCAN": -20.9, "PBEsol": -15.6, "RPBE": -26.4, "r2SCAN+rVV10": -16.7}, "change_in_the_rigid_work_eV_per_guest": {"r2SCAN": -0.52, "PBEsol": -0.43, "RPBE": -0.5, "r2SCAN+rVV10": -0.48}, "change_in_the_peak_traction_percent": {"r2SCAN": -18.1, "PBEsol": -12.6, "RPBE": -18.2, "r2SCAN+rVV10": -16.7}, "agreement_on_the_traction's_change": "The methods agree on the sign. They span 5.6 percentage points, or 34% of their mean size.", "relaxed_work_of_separation_J_per_m2": {"with_guests": {"r2SCAN": 1.494, "PBEsol": 1.649, "RPBE": 1.115, "r2SCAN+rVV10": 1.835}, "clean": {"r2SCAN": 1.89, "PBEsol": 1.954, "RPBE": 1.514, "r2SCAN+rVV10": 2.2}}, "peak_traction_GPa": {"with_guests": {"r2SCAN": 11.1, "PBEsol": 10.6, "RPBE": 8.84, "r2SCAN+rVV10": 11.7}, "clean": {"r2SCAN": 13.6, "PBEsol": 12.1, "RPBE": 10.8, "r2SCAN+rVV10": 14.0}}, "cut": {"bonds_broken_in_the_cell": "12 Al–Al of 2.82 Å", "outermost_atoms": "4 Al on both faces", "gap_between_its_atomic_planes_ang": 2.3}, "perfect_crystal_r2SCAN": {"space_group": "Fm-3m (225)", "conventional_cell_to_which_the_indices_refer": {"a_ang": 3.988}, "atoms": [{"element": "Al", "neighbours_ang": "12 Al at 2.820", "bader_charge_e": 0.0}]}, "guest_in_the_crystal_r2SCAN": {"distance_from_the_cut's_middle_ang": 1.19, "neighbours_ang": "6 Al at 2.820, 6 Al at 2.900", "bader_charge_e": -0.82, "expansion_along_the_normal_ang": 0.14, "starts_on_the_coarser_mesh": [{"start": "one of the search's", "ended": "as the one given"}], "structure": {"cell_ang": [[5.64, 0.0, 0.0], [2.82, 4.884, 0.0], [-2.82, -1.628, 16.26]], "atoms_ang": ["Al 1.410 0.814 1.173", "Al 2.817 1.627 3.508", "Al 4.230 2.442 5.818", "Al 5.639 3.256 8.116", "Al 7.050 4.070 10.405", "Al 8.440 4.873 12.714", "Al 2.800 3.268 1.223", "Al 4.230 4.073 3.508", "Al 5.639 4.885 5.822", "Al 7.050 5.699 8.116", "Al 8.457 6.514 10.430", "Al 9.870 7.350 12.714", "Al 11.280 8.141 15.099", "Al 4.230 0.791 1.223", "Al 5.643 1.627 3.508", "Al 7.050 2.441 5.822", "Al 8.461 3.256 8.116", "Al 9.870 4.067 10.430", "Al 11.300 4.873 12.714", "Al 12.690 5.699 15.099", "Al 5.660 3.268 1.223", "Al 7.050 4.070 3.532", "Al 8.461 4.885 5.822", "Al 9.870 5.699 8.120", "Al 11.283 6.514 10.430", "Al 12.690 7.327 12.765", "Al 14.100 8.141 15.099", "Cd 9.870 5.699 15.099"]}}, "guest_on_a_face_r2SCAN": {"face": "upper", "height_over_the_host's_outermost_atom_ang": 0.56, "neighbours_ang": "6 Al at 2.875, 3 Al at 3.309", "bader_charge_e": -0.35, "work_function_eV": {"upper_face": 3.97, "lower_face": 4.09}, "starts_on_the_coarser_mesh": [{"start": "one of the search's", "ended": "as the one given"}], "structure": {"cell_ang": [[5.64, 0.0, 0.0], [2.82, 4.884, 0.0], [0.0, 0.0, 26.3]], "atoms_ang": ["Al 1.406 0.814 6.205", "Al 2.817 1.629 8.530", "Al 4.226 2.442 10.843", "Al 5.636 3.256 13.158", "Al 7.046 4.071 15.507", "Al 8.465 4.890 17.788", "Al 2.817 3.256 6.194", "Al 4.226 4.070 8.530", "Al 5.636 4.885 10.842", "Al 7.046 5.699 13.158", "Al 8.455 6.513 15.486", "Al 9.866 7.317 17.788", "Al 11.275 8.142 20.116", "Al 4.226 0.815 6.194", "Al 5.636 1.629 8.530", "Al 7.046 2.442 10.842", "Al 8.456 3.256 13.158", "Al 9.866 4.069 15.486", "Al 11.267 4.890 17.788", "Al 12.686 5.697 20.116", "Al 5.635 3.256 6.194", "Al 7.046 4.071 8.527", "Al 8.457 4.885 10.842", "Al 9.866 5.699 13.158", "Al 11.277 6.513 15.486", "Al 12.686 7.327 17.804", "Al 14.097 8.142 20.116", "Cd 9.866 5.699 20.675"]}}, "clean_slab_r2SCAN": {"work_function_eV": 4.08, "largest_move_from_the_crystal's_sites_ang": 0.04}, "rigid_opening_with_guests_r2SCAN": {"columns": ["opening_ang", "energy_J_per_m2", "traction_GPa"], "rows": ["0 | 0.0 | -0.25", "0.25 | 0.134 | 9.15", "0.45 | 0.344 | 11.1", "0.65 | 0.564 | 10.5", "0.9 | 0.802 | 8.52", "1.4 | 1.14 | 5.0", "2.2 | 1.41 | 2.2", "apart | 1.593 | –"]}, "rigid_opening_clean_r2SCAN": {"columns": ["opening_ang", "energy_J_per_m2", "traction_GPa"], "rows": ["0 | 0.0 | 0.33", "0.25 | 0.172 | 11.3", "0.45 | 0.427 | 13.6", "0.65 | 0.695 | 12.9", "0.9 | 0.986 | 10.3", "1.4 | 1.387 | 5.84", "2.2 | 1.692 | 2.41", "apart | 1.893 | –"]}, "run_times": ["r²SCAN relaxation of the crystal, in VASP (1 atoms): 97 s on 16 vCPUs (AMD EPYC).", "a search of cuts and their faces on the learned potential PET-MAD (7 atoms): 77 s on 16 vCPUs (AMD EPYC).", "r²SCAN relaxation of a slab, in VASP (7 atoms): 46 s on 16 vCPUs (AMD EPYC).", "r²SCAN relaxation of a slab, from a shake, in VASP (7 atoms): 198 s on 16 vCPUs (AMD EPYC).", "a search of faces in a wider cell on the learned potential PET-MAD (28 atoms): 206 s on 16 vCPUs (AMD EPYC).", "r²SCAN relaxation of a slab, in VASP, 2 runs (28 atoms): 111 to 529 s each on 32 vCPUs (AMD EPYC).", "r²SCAN relaxation of a slab, from a shake, in VASP (28 atoms): 769 s on 32 vCPUs (AMD EPYC).", "a search of a guest's sites on the learned potential PET-MAD (28 atoms): 76 s on 16 vCPUs (AMD EPYC).", "r²SCAN single point of the closed cell, in VASP, 3 runs (28 atoms): 97 to 230 s each on 32 vCPUs (AMD EPYC, Intel Xeon).", "r²SCAN single point of a slab, in VASP, 4 runs (28 atoms): 180 to 452 s each on 32 vCPUs (AMD EPYC).", "r²SCAN single point of a partly opened cut, in VASP, 12 runs (28 atoms): 197 to 450 s each on 32 vCPUs (AMD EPYC, Intel Xeon).", "PBEsol relaxation of the crystal, in VASP (1 atoms): 20 s on 16 vCPUs (AMD EPYC).", "PBEsol single point of the closed cell, in VASP, 2 runs (28 atoms): 128 to 165 s each on 32 vCPUs (AMD EPYC).", "PBEsol single point of a slab, in VASP, 4 runs (28 atoms): 73 to 133 s each on 32 vCPUs (AMD EPYC, Intel Xeon).", "PBEsol single point of a partly opened cut, in VASP, 2 runs (28 atoms): 100 to 140 s each on 32 vCPUs (AMD EPYC).", "RPBE relaxation of the crystal, in VASP (1 atoms): 23 s on 16 vCPUs (AMD EPYC).", "RPBE single point of the closed cell, in VASP, 2 runs (28 atoms): 101 to 113 s each on 32 vCPUs (AMD EPYC, Intel Xeon).", "RPBE single point of a slab, in VASP, 4 runs (28 atoms): 60 to 105 s each on 32 vCPUs (AMD EPYC).", "RPBE single point of a partly opened cut, in VASP, 2 runs (28 atoms): 137 to 142 s each on 32 vCPUs (AMD EPYC).", "r²SCAN+rVV10 single point of the closed cell, in VASP, 2 runs (28 atoms): 144 to 260 s each on 32 vCPUs (AMD EPYC, Intel Xeon).", "r²SCAN+rVV10 single point of a slab, in VASP, 4 runs (28 atoms): 183 to 421 s each on 32 vCPUs (AMD EPYC).", "r²SCAN+rVV10 single point of a partly opened cut, in VASP, 2 runs (28 atoms): 360 to 382 s each on 32 vCPUs (AMD EPYC).", "r²SCAN relaxation of the crystal with its guest, in VASP (28 atoms): 328 s on 32 vCPUs (AMD EPYC)."]}